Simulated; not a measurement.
{"formula": "Mn2CrSe4", "space_group": "P1", "property": "orbital make-up of the electronic states", "method": {"name": "r²SCAN, with Löwdin's projections of the states", "program": "our DFT code", "known_error": "In our tests on 61 crystals, our DFT code and VASP agreed within 0.05 eV on a centre and 1 point on a share nine times in ten, but another choice of orbitals often changes a share by 10 to 60% of itself, and typically moves a centre by 0.1 eV, or by 0.3 for an early metal's d and 0.7 for a metal's p."}, "notes": ["Our DFT code projects the states on free atoms' orbitals, made orthogonal by Löwdin's method, and our own script averages over energy, so counts and shares are approximate.", "A shell's centre is the mean energy of the middle 80% of its filled states, over all its element's atoms, and its marks are the means around their 10% and 90% points. Its count includes its share of the bonds, so a formally empty shell has one too.", "Energies are from the Fermi level, and states are counted down to −12 eV, or −17 for Cr 3d and Se 4p. A shell may have gaps between its marks, so its centre is a mean and needn't be a level. Weight in a distant band can pull a mark far out, and the centre too.", "Densities of states are of both spins, and are converged to about 5%, except beside narrow peaks and in dips. Those at the Fermi level are averaged over about 0.1 eV, so beside a steep edge they take in its tail.", "The rest of the states lies in shells that aren't named, such as most elements' outer s, or in no orbital, as between the atoms. Most metals' empty p shells aren't projected on, so their neighbours' counts and shares take in part of that weight.", "These states are calculated without spin–orbit coupling, which would split Se 4p.", "The remaining notes are on the crystal's structure and ground state.", "r²SCAN can give a metal moments that are too large, or that the real one lacks, and can choose the wrong order."], "caution": "The crystal's structure or ground state is in some doubt; see the notes after the results.", "values": {"filled_shells": {"Cr 3d": {"electrons_per_atom": 4.8, "centre_eV": -2.26, "lower_mark_eV": -4.8, "upper_mark_eV": -0.9}, "Mn 3d": {"electrons_per_atom": 5.4, "centre_eV": -3.48, "lower_mark_eV": -4.9, "upper_mark_eV": -1.7}, "Se 4p": {"electrons_per_atom": 4.6, "centre_eV": -3.28, "lower_mark_eV": -5.3, "upper_mark_eV": -1.2}}, "states_at_the_fermi_level_per_eV_per_atom": 0.1, "mean_states_per_eV_per_atom_in_ranges_from_the_fermi_level": {"−1.5 to 0 eV": 0.52, "−0.3 to 0 eV": 0.2, "0 to 0.3 eV": 0.31, "0 to 1.5 eV": 0.43}, "shares_at_the_fermi_level_percent": {"Se 4p": 42, "Mn 3d": 27, "Cr 3d": 25, "the rest": 5}, "states_at_the_fermi_level_per_eV_per_atom_of_its_element": {"Cr 3d": 0.18, "Mn 3d": 0.099, "Se 4p": 0.076}}, "structure": {"cell": {"a": 6.914, "b": 6.943, "c": 6.862, "alpha": 92.34, "beta": 94.22, "gamma": 92.73}, "sites": [["Cr", "1a", 0, 0, 0], ["Cr", "1a", 0.3521, 0.7991, 0.8608], ["Mn", "1a", 0.1043, 0.3873, 0.8083], ["Mn", "1a", 0.1443, 0.6514, 0.2094], ["Mn", "1a", 0.7376, 0.5947, 0.9522], ["Mn", "1a", 0.9524, 0.7436, 0.601], ["Se", "1a", 0.166, 0.0466, 0.6908], ["Se", "1a", 0.2643, 0.5736, 0.5597], ["Se", "1a", 0.32, -0.0323, 0.1781], ["Se", "1a", 0.3958, 0.4825, 0.029], ["Se", "1a", 0.692, 0.9039, 0.7832], ["Se", "1a", 0.7823, 0.4253, 0.6416], ["Se", "1a", 0.8316, 0.8129, 0.251], ["Se", "1a", 0.9312, 0.3457, 0.1161]], "relaxed_in": "r²SCAN", "starting_structure": "a guess, made by putting other elements into a known structure and scaling its cell"}, "ground_state": {"method": "r²SCAN", "program": "our DFT code", "energy_above_hull_meV_per_atom": 136, "magnetic_order": "antiferromagnetic"}, "notes_on_the_results": {"notes": ["Within 1.5 eV of the Fermi level the density of states, per eV and atom and averaged over about 0.1 eV, is highest (1.03) at −1.45 eV. Unaveraged, it is under 0.002, as in a gap or a very light band, from about +0.93 to +1.13 eV.", "The remaining notes are on the crystal's structure and ground state.", "The crystal's relaxation moved far from the starting structure.", "Another structure of this formula, one built by analogy with a form of Mn₂CrO₄, in space group Imma, lies 116 meV per atom below the crystal.", "The ground state's bands, in r²SCAN, touch or overlap only slightly, and that functional can close a real gap."]}, "run_times": {"this_property": ["Our DFT code, r²SCAN single point with density of states (28 atoms, 5×5×5 k-mesh, 576-point k-mesh for the density of states, spin-polarised): 22 min on 16 vCPUs (AMD EPYC)."]}}